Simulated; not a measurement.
{"reaction": "Cu(iPr-amd) + CH3OH → Cu(CH3O) + HiPr-amd", "what": "Protolysis in the gas: the CH3O of CH3OH takes the place of iPr-amd on Cu, and that leaves with its H.", "abbreviations": {"HiPr-amd": "N,N'-diisopropylacetamidine, C8H18N2", "iPr-amd": "N,N'-diisopropylacetamidinate, C8H17N2"}, "about": "One reaction of two uncharged molecules in the gas. The first is a precursor for atomic layer or chemical vapour deposition, a fragment of one or the product of its earlier exchanges, and the other a co-reactant, etchant, by-product or radical that it may meet. Such reactions run where doses overlap, and are only analogues of those on a surface. The reaction was listed by rule, so the same pair may react faster in another way, and its molecules may never have been made. Each is taken as a monomer, though some, such as BH3 and many of Al's, dimerise. Formulas show which atoms are joined, and no multiple bonds.", "method": {"program": "PySCF 2.15.1, in Gaussian basis sets with density fitting. Elements beyond Kr have scalar-relativistic core potentials, and lighter ones no relativity.", "search": "The learned potential OrbMol-v2 searched each molecule's shapes, conformers and spins. It sought the path from random guesses with the bonds half made, and by drawing the free molecules together, and followed each saddle down on both sides. Isomers of one complex are taken to interconvert freely.", "structures": "The lowest few forms of each molecule and the lowest path's saddles were relaxed in ωB97X-D3(BJ), in def2-TZVP with def2-SVP on C and H. So were that path's intermediates, and the reactants' complex and the deepest one where the potential binds them by over 34 kJ/mol, in one whole spin. That functional also gave the harmonic vibrations (by finite differences), the dipoles, the Mayer bond orders and the Hirshfeld charges, whose free atoms are spherical, spin-restricted Hartree–Fock ones.", "energies": "Single points on those structures in def2-TZVPD, with no counterpoise correction. ωB97M-V is the main method, and each molecule has the spin that is lowest in it. Open shells are unrestricted, and so is a singlet saddle, pair's complex or molecule with a partly filled d shell, where ωB97X-D3(BJ) finds that lower. Those states were tested for stability only in that functional, from which the others start. The d⁰ molecules of Cr, Ru and Os were tested too, unless a doubt says otherwise, but are taken as open shells only where all four functionals prefer that by 8 kJ/mol or more, since exact exchange favours it. Other singlet molecules are restricted and untested. r²SCAN has no exact exchange, and usually puts barriers too low. Spin–orbit coupling is left out, but for the levels of free O, OH and halogen atoms, which are from separate first-order PBE0 runs in our DFT code.", "thermal_terms": "Ideal gases at 1 bar, of rigid rotors with unscaled harmonic vibrations, each in one conformer. The entropy of modes under about 100 cm⁻¹ is damped by Grimme's formula. All the methods share these terms.", "rates": "Transition-state theory from the free reactants over each saddle, with Eckart's tunnelling. That is in series with their meeting, as hard spheres 5 Å across, and with the products' parting, by detailed balance with such a meeting (or for a single product, with its falling apart at kT/h). They're forward rates, in the limit of high pressure, with any complex in a steady state. An error of 10 kJ/mol changes one eightfold at 300 °C. The shared entropies' error can be tenfold too, and isn't in the spread."}, "known_errors": ["Against measurements on small molecules, ωB97M-V missed three of our five marks. Its reaction enthalpies are off by 7 kJ/mol on average (8%) in 27 cases with no transition metal, which passed, and by 20 (24%) in 14 with one, which missed. Its 16 rates of abstraction are off threefold on average, which passed. Its 12 other rates are off twentyfold, and their changes between like cases by 106%, which missed. The worst are its only two of transition metals: Ti(NMe2)4 with NH3 is ten million times too slow, for no known reason, and Fe(CO)4 with H2, which changes spin, 20,000 times too fast. Its 20 activation energies are off by 7 kJ/mol (42%), which missed. In that order CCSD(T), which lacks that Ti case, is off by 6%, 16%, elevenfold, eightfold and 21%. Four more cases have no calculated rate. Nearly all the rates are of silanes and germanes, and none is of Mo, W, Ru, Rh or Ir, nor of an exchange between centres, a silylation, an addition to an oxo or a transfer of O.", "In 47 random cases with a rate, most of them small, a separate search from other random starts gave one over ten times higher in 1 (2%), by 300,000 times, and over ten times lower in 2.", "DFT refines only the potential's lowest saddle for a stage, unless that fails. "], "molecules": {"Cu(iPr-amd)": {"spin": "singlet", "reacting_bonds": ["Cu–N 2.02 Å, order 0.49; summed over that group's 2 donor atoms, 0.97"], "charges_e": ["Cu +0.36"], "dipole_D": 0.46, "symmetry_number": 2}, "CH3OH": {"spin": "singlet", "reacting_bonds": ["H–O 0.96 Å, order 0.98"], "dipole_D": 1.78, "symmetry_number": 1}, "Cu(CH3O)": {"spin": "singlet", "reacting_bonds": ["Cu–O 1.79 Å, order 0.86"], "charges_e": ["Cu +0.42"], "dipole_D": 4.35, "symmetry_number": 1}, "HiPr-amd": {"spin": "singlet", "reacting_bonds": ["H–N 1.01 Å, order 0.98"], "dipole_D": 2.27, "symmetry_number": 1}}, "reaction_enthalpy_at_298_K_kJ_mol": {"ωB97M-V": 59.5, "PW6B95-D3(BJ)": 61.0, "PBE0-D3(BJ)": 60.1, "r²SCAN-D4": 55.1, "range": "5.9 kJ/mol, 10% of their mean size", "signs": "agree"}, "of_which_zero_point_kJ_mol": 2.4, "reaction_entropy_at_298_K_J_mol_K": 19.7, "ωB97M-V_reaction_free_energy_at_1_bar_kJ_mol": {"100 °C": 51.9, "200 °C": 49.6, "300 °C": 47.3, "400 °C": 44.9}, "paths": [{"whole_spin": "singlet", "tries": 104, "path": "The lowest found. A lower one may exist.", "stages": [{"saddle_between": "the reactants' complex and the products' complex, by descents on the potential, whose saddle is like this one", "imaginary_mode_cm-1": "538i", "enthalpy_over_the_free_reactants_at_298_K_kJ_mol": {"ωB97M-V": -93.1, "PW6B95-D3(BJ)": -86.9, "PBE0-D3(BJ)": -99.8, "r²SCAN-D4": -114.2, "range": "27.3 kJ/mol, 28% of their mean size", "signs": "agree"}, "of_which_zero_point_kJ_mol": -1.1, "entropy_at_298_K_J_mol_K": -181.0, "parting": ["Cu–N 1.90 Å, order 0.64; summed over that group's 2 donor atoms, 0.67", "H–O 1.14 Å, order 0.64"], "forming": ["Cu–O 1.96 Å, order 0.46", "H–N 1.42 Å, order 0.34"], "charge_on_the_first_reactants_atoms_e": 0.11, "structure_Å": "Cu 0.00 0.00 0.00; C -4.05 -0.29 0.82; H -4.33 -1.22 0.30; H -4.10 -0.48 1.90; H -4.80 0.47 0.57; C -2.64 0.13 0.43; N -1.65 -0.77 0.55; C -1.88 -2.15 0.93; H -2.76 -2.24 1.59; C -2.12 -3.03 -0.31; H -3.00 -2.68 -0.88; H -2.29 -4.08 -0.03; H -1.25 -2.98 -0.97; C -0.67 -2.65 1.72; H -0.51 -2.03 2.61; H -0.80 -3.70 2.03; H 0.24 -2.59 1.09; N -2.37 1.35 -0.01; C -3.37 2.41 -0.03; H -4.34 2.04 -0.42; C -3.60 3.00 1.37; H -4.34 3.82 1.34; H -2.65 3.39 1.77; H -3.97 2.23 2.07; C -2.90 3.50 -1.00; H -3.65 4.31 -1.07; H -1.95 3.95 -0.65; H -2.74 3.09 -2.01; C 0.24 2.19 -1.99; H 1.28 1.96 -2.29; H -0.44 1.62 -2.66; H 0.07 3.27 -2.16; O 0.04 1.86 -0.63; H -1.06 1.74 -0.39"}], "lowest_complexes_found": [{"what": "the products' complex", "enthalpy_over_the_free_reactants_at_298_K_kJ_mol": {"ωB97M-V": -134.8, "PW6B95-D3(BJ)": -134.2, "PBE0-D3(BJ)": -141.4, "r²SCAN-D4": -168.1, "range": "33.9 kJ/mol, 23% of their mean size", "signs": "agree"}, "entropy_at_298_K_J_mol_K": -148.8, "parting": ["Cu–N 1.91 Å, order 0.60", "H–O 5.52 Å, order 0.00"], "forming": ["Cu–O 1.81 Å, order 0.86", "H–N 1.01 Å, order 0.98"], "charge_on_the_first_reactants_atoms_e": 0.37}, {"what": "the reactants' complex", "enthalpy_over_the_free_reactants_at_298_K_kJ_mol": {"ωB97M-V": -86.9, "PW6B95-D3(BJ)": -81.1, "PBE0-D3(BJ)": -92.3, "r²SCAN-D4": -105.5, "range": "24.4 kJ/mol, 27% of their mean size", "signs": "agree"}, "entropy_at_298_K_J_mol_K": -171.6, "parting": ["Cu–N 1.90 Å, order 0.65; summed over that group's 2 donor atoms, 0.69", "H–O 1.08 Å, order 0.73"], "forming": ["Cu–O 1.98 Å, order 0.43", "H–N 1.54 Å, order 0.24"], "charge_on_the_first_reactants_atoms_e": 0.06}]}], "rates": {"°C": [100, 200, 300, 400], "log10_rate_constant_cm3_per_molecule_and_s": {"ωB97M-V": [-16.8, -15.0, -13.7, -12.9], "PW6B95-D3(BJ)": [-17.0, -15.1, -13.9, -13.0], "PBE0-D3(BJ)": [-16.9, -15.0, -13.8, -12.9], "r²SCAN-D4": [-16.2, -14.5, -13.3, -12.6], "range": [0.8, 0.6, 0.6, 0.4]}, "ωB97M-V_log10_chance_per_collision": [-7.4, -5.6, -4.5, -3.6], "ωB97M-V_limited_at_300_°C_by": "the products' parting, so this is only a ceiling, and the need to line up can make the real rate far lower", "ωB97M-V_tunnelling_factor_at_the_highest_saddle": [1.0, 1.0, 1.0, 1.0]}, "doubts": ["Some of these results are doubtful; see the notes after them."], "notes_on_the_results": {"doubts": ["Its highest saddle lies below the free reactants in electronic energy, where transition-state theory overstates the rate. No barrier was sought on the way into the complex before it.", "At 100 °C and 1 bar a complex's free energy in ωB97M-V is 78 kJ/mol under both the free reactants' and the products'. So once collisions have cooled it the pair can be held there, and the products may come far more slowly than this rate, which counts only free reactants."]}, "run_times": ["search over shapes, conformers and spins, with the learned potential OrbMol-v2, 2 runs (28 atoms): 116 to 158 s each on 16 vCPUs (AMD EPYC).", "ωB97X-D3(BJ) relaxations and vibrations, and single points in four functionals, in PySCF, 2 runs (6 to 28 atoms): 205 to 2,602 s each on 16 vCPUs (AMD EPYC).", "search over shapes, conformers and spins, with the learned potential OrbMol-v2, 2 runs (6 atoms): 12 to 17 s each on 4 vCPUs (AMD EPYC).", "ωB97X-D3(BJ) relaxations and vibrations, and single points in four functionals, in PySCF (6 atoms): 31 s on 4 vCPUs (AMD EPYC).", "ωB97X-D3(BJ) relaxations and vibrations, and single points in four functionals, in PySCF (28 atoms): 2,157 s on 8 vCPUs (AMD EPYC).", "search for a reaction's path, with the learned potential OrbMol-v2 (34 atoms): 1,336 s on 16 vCPUs (AMD EPYC).", "ωB97X-D3(BJ) saddle search and vibrations, and single points in four functionals, in PySCF (34 atoms): 5,221 s on 16 vCPUs (AMD EPYC).", "ωB97X-D3(BJ) relaxation of a complex, its vibrations, and single points in four functionals, in PySCF, 2 runs (34 atoms): 4,545 to 6,483 s each on 16 vCPUs (AMD EPYC)."]}